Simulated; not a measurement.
{"material": "I4₁/amd TaBO₄(110) on P6₃mc BeO(10-10)", "family": "junctions of semiconductors and insulators", "design": {"substrate": "BeO", "film": "TaBO4", "fit": 1}, "method": "One abrupt interface between two stoichiometric slabs in vacuum, at 0 K, with the film strained to the substrate. Indices are on the axes of each space group's standard setting. Each crystal was relaxed beforehand in r²SCAN+rVV10 in VASP. The learned potential PET-MAD ranked its faces and endings, and with D3 chose the arrangement, and but for magnetic metals and some other magnets set the film's thinning and inner displacements and each slab's far face, which DFT holds as they are. r²SCAN+rVV10 in our DFT code (PAW, 480 eV, dipole correction) relaxed up to 6 Å on each side of the interface, and the same atoms of each slab alone, for up to three pairs of endings. The values are those of the pair with the highest work of separation less the cost of its two cuts, which is the potential's less what the bare slabs gain in DFT. Band edges are those of the unstrained bulk crystals in HSE06, plus any spin–orbit shift from r²SCAN in VASP, lined up by the atoms' potentials in each slab's middle, and followed to the interface along any field there.", "check_against_measurements": {"summary": "The valence offsets were compared with published measurements on 103 pairs, whatever face was measured, and the conduction offsets on 40, many of them derived from measured gaps. They were 0.91 and 0.93 eV off (root mean square). Half of the valence offsets were within 0.38 eV, but 19 missed by over 1 eV, and the worst by 3.9 eV. Sorted afterwards, those with a face that is said to be made neutral by a partly filled plane, or with a warning of a field, did no better than predicting no change, and those with a gap of over 6 eV were about 1.2 eV off. The work and the dipole are unchecked. About a fifth of the library was added after this comparison: most of its magnets, ordered alloys and semimetals, every crystal of over 24 atoms, and those with Pr, Nd or a noble gas.", "properties": {"valence offset": {"bar": "missed, with a mean error in a change of 0.92 eV, against a bar of 0.35 and 1.76 for predicting no change", "least_change_taken_as_resolved": "0.95 eV"}, "conduction offset": {"bar": "missed, with a mean error in a change of 0.70 eV, against a bar of 0.35 and 1.42 for predicting no change", "least_change_taken_as_resolved": "0.95 eV"}}}, "warnings": ["Nothing tests how far the two crystals would react in time, or whether this interface could be grown. Other faces, endings or oxygen contents can give very different values."], "substrate": {"formula": "BeO", "space_group": "P6_3mc", "lattice_lengths_A": [2.689, 2.689, 4.366], "face": "(10-10)", "cells_in_the_ending": 1, "outer_planes_before_relaxing": "BeO, BeO at 0.8 Å, BeO at 2.3 Å", "on_the_relaxed_bare_face": "each element's outermost atom lies at a depth of 0.0 Å for O and 0.2 Å for Be", "hse06_gap_eV": 9.59, "r2scan_rvv10_gap_without_spin_orbit_coupling_eV": 8.51, "spin_orbit_coupling_included": false, "bare_ionisation_energy_eV": 8.48, "bare_electron_affinity_eV": -1.12}, "film": {"formula": "TaBO4", "space_group": "I4_1/amd", "lattice_lengths_A": [6.203, 6.203, 5.486], "face": "(110)", "cells_in_the_ending": 1, "outer_planes_before_relaxing": "O₂, TaB at 0.8 Å, O₂ at 1.6 Å, O₂ at 2.2 Å", "on_the_relaxed_bare_face": "each element's outermost atom lies at a depth of 0.0 Å for O, 0.7 Å for B and 1.3 Å for Ta", "note": "The lattice lengths are the unstrained crystal's, and the bare levels the strained film's.", "hse06_gap_eV": 5.29, "r2scan_rvv10_gap_without_spin_orbit_coupling_eV": 4.11, "spin_orbit_coupling_included": true, "bare_ionisation_energy_eV": 9.16, "bare_electron_affinity_eV": 3.87}, "fit": "1 cell of TaBO₄(110) on 2 of BeO(10-10), with [1-11] along [1-21-3], in 23.5 Å² and 104 atoms; the film is strained by −0.5% and −2.0% in the plane and +1.3% along its normal", "values": {"valence_offset_eV": -2.15, "conduction_offset_eV": -6.45, "work_of_separation_J_per_m2": 0.57, "shortest_distance_across_A": 1.87, "interface_dipole_eV": -1.47, "alignment": "staggered (type II), with the lower conduction edge in TaBO₄ and the higher valence edge in BeO"}, "standard_errors": {}, "definitions": {"valence_offset_eV": "The film's valence edge less the substrate's.", "conduction_offset_eV": "The film's conduction edge less the substrate's.", "work_of_separation_J_per_m2": "The energy to part the interface into two relaxed slabs, with the film still strained.", "shortest_distance_across_A": "The shortest distance between an atom of the substrate and one of the film.", "interface_dipole_eV": "How far joining raises the film's levels against the substrate's, from where a common vacuum level puts them."}, "search": ["the learned potential PET-MAD, with D3's dispersion, relaxed 32 placings, and has a work of separation of 0.54 J/m² for this one", "BeO ends, before relaxing and in one cell of its face, in BeO, BeO at 0.8 Å, BeO at 2.3 Å", "TaBO₄ ends, before relaxing and in one cell of its face, in O₂, TaB at 0.8 Å, O₂ at 1.6 Å, O₂ at 2.2 Å"], "other_endings": [], "bonding": "shortest distance across 1.87 Å (O–Be, the film's atom first); contacts within 1.17 times their covalent radii and 0.7 Å of both atoms' shortest: O–Be 4.3 per nm² at 1.87 Å", "structure": {"cell_A": [[2.689, 4.366, 0.0], [-2.689, 4.366, 0.0], [0.0, 0.0, 48.0]], "symbols": "Be O Be O Be O Be O Be O Be O Be O Be O Be O Be O Be O Be O Be O Be O Be O Be O Be O Be O Be O Be O Be O Be O Be O Be O Be O Be O Be O Be O O O Ta B O O O O Ta B O O O O Ta B O O O O Ta B O O O O Ta B O O O O Ta B O O O O Ta B O O O O Ta B O O", "substrate_atoms": 56, "positions_from_the_learned_potential_A": [[-0.0, 8.59, 7.29], [-0.0, 7.11, 7.06], [1.34, 2.2, 7.7], [-1.35, 4.9, 7.76], [1.34, 4.35, 9.39], [1.34, 2.72, 9.36], [-0.0, 6.56, 10.11], [-0.0, 4.9, 10.11], [-0.0, 8.73, 11.67], [-0.0, 7.08, 11.67], [-1.34, 6.55, 12.44], [-1.34, 4.9, 12.44], [1.34, 4.37, 14.0], [1.34, 2.72, 14.0], [-0.0, 6.55, 14.77], [-0.0, 4.9, 14.77], [-0.0, 8.73, 16.33], [-0.0, 7.08, 16.33], [-1.34, 6.55, 17.1], [-1.34, 4.9, 17.1], [1.34, 4.37, 18.68], [1.34, 2.72, 18.66], [-0.02, 2.17, 19.4], [0.01, 0.53, 19.4], [-2.68, 4.38, 21.04], [0.01, 7.08, 21.02], [-1.36, 6.44, 21.46], [-1.34, 4.95, 21.74], [-0.0, 4.23, 7.29], [-0.0, 2.74, 7.06], [-1.35, 2.2, 7.7], [1.34, 4.9, 7.76], [-1.34, 4.35, 9.39], [-1.35, 2.72, 9.36], [-0.0, 2.19, 10.11], [-0.0, 0.54, 10.11], [-0.0, 4.37, 11.67], [-0.0, 2.72, 11.67], [1.34, 6.55, 12.44], [1.34, 4.9, 12.44], [-1.34, 4.37, 14.0], [-1.34, 2.72, 14.0], [-0.0, 2.18, 14.77], [-0.0, 0.53, 14.77], [-0.0, 4.37, 16.33], [-0.0, 2.72, 16.33], [1.34, 6.55, 17.1], [1.34, 4.9, 17.1], [-1.34, 4.37, 18.66], [-1.35, 2.72, 18.64], [0.01, 6.53, 19.41], [-0.01, 4.9, 19.4], [0.0, 4.38, 21.05], [-0.02, 2.72, 20.98], [1.36, 6.43, 21.7], [1.36, 4.91, 21.6], [2.65, 4.34, 40.93], [-0.44, 5.46, 40.94], [1.11, 4.91, 39.93], [-1.58, 4.91, 40.19], [0.23, 1.45, 39.31], [-0.71, 4.02, 39.29], [0.69, 6.28, 38.57], [1.52, 3.54, 38.56], [-0.24, 2.73, 37.81], [-0.24, 7.09, 37.78], [-1.99, 3.5, 37.0], [-1.18, 6.31, 37.0], [0.17, 4.12, 36.37], [-0.65, 1.33, 36.37], [-1.59, 4.91, 35.59], [1.1, 4.91, 35.57], [0.15, 5.67, 34.78], [2.05, 4.14, 34.78], [0.71, 1.96, 34.16], [-1.19, 3.49, 34.17], [-0.24, 7.09, 33.36], [-0.24, 2.73, 33.37], [0.68, 3.53, 32.58], [-1.17, 1.93, 32.57], [-2.51, 4.11, 31.92], [-0.66, 5.71, 31.92], [1.1, 4.91, 31.14], [-1.59, 4.91, 31.13], [0.15, 1.3, 30.33], [-0.64, 4.14, 30.33], [0.71, 6.33, 29.72], [1.5, 3.49, 29.72], [-0.24, 2.72, 28.91], [-0.24, 7.09, 28.92], [-2.0, 3.52, 28.13], [-1.17, 6.32, 28.1], [0.17, 4.15, 27.51], [-0.65, 1.34, 27.46], [-1.59, 4.9, 26.69], [1.1, 4.9, 26.72], [0.18, 5.68, 25.87], [2.03, 4.06, 25.96], [0.62, 1.78, 25.14], [-1.12, 3.54, 25.27], [-0.26, 7.09, 24.57], [-0.24, 2.76, 24.33], [0.89, 3.36, 23.65], [-1.37, 2.32, 23.46]], "relaxed_positions_A": [[-0.0, 8.59, 7.29], [-0.0, 7.11, 7.06], [1.34, 2.2, 7.7], [-1.35, 4.9, 7.76], [1.34, 4.35, 9.39], [1.34, 2.72, 9.36], [-0.0, 6.56, 10.11], [0.0, 4.9, 10.11], [0.0, 8.73, 11.67], [0.0, 7.08, 11.67], [-1.34, 6.55, 12.44], [-1.34, 4.9, 12.44], [1.34, 4.37, 14.0], [1.34, 2.72, 14.0], [0.0, 6.55, 14.77], [0.0, 4.9, 14.77], [0.0, 8.73, 16.33], [0.0, 7.08, 16.33], [-1.34, 6.55, 17.1], [-1.34, 4.9, 17.1], [1.35, 4.38, 18.67], [1.35, 2.72, 18.67], [-0.01, 2.17, 19.4], [0.02, 0.54, 19.41], [-2.68, 4.38, 21.04], [0.01, 7.09, 21.04], [-1.36, 6.44, 21.46], [-1.34, 4.96, 21.78], [-0.0, 4.23, 7.29], [-0.0, 2.74, 7.06], [-1.35, 2.2, 7.7], [1.34, 4.9, 7.76], [-1.34, 4.35, 9.39], [-1.35, 2.72, 9.36], [-0.0, 2.19, 10.11], [0.0, 0.54, 10.11], [0.0, 4.37, 11.67], [0.0, 2.72, 11.67], [1.34, 6.55, 12.44], [1.34, 4.9, 12.44], [-1.34, 4.37, 14.0], [-1.34, 2.72, 14.0], [0.0, 2.18, 14.77], [0.0, 0.53, 14.77], [0.0, 4.37, 16.33], [0.0, 2.72, 16.33], [1.34, 6.55, 17.1], [1.34, 4.9, 17.1], [-1.34, 4.38, 18.65], [-1.35, 2.72, 18.66], [0.01, 6.54, 19.4], [-0.01, 4.91, 19.42], [0.01, 4.38, 21.06], [-0.02, 2.72, 21.01], [1.35, 6.42, 21.67], [1.36, 4.91, 21.62], [2.62, 4.34, 40.96], [-0.46, 5.47, 40.97], [1.08, 4.91, 39.96], [-1.61, 4.91, 40.22], [0.21, 1.46, 39.34], [-0.74, 4.02, 39.32], [0.66, 6.28, 38.59], [1.5, 3.55, 38.59], [-0.27, 2.73, 37.84], [-0.26, 7.1, 37.8], [-2.02, 3.51, 37.03], [-1.2, 6.32, 37.03], [0.14, 4.13, 36.4], [-0.68, 1.33, 36.4], [-1.61, 4.91, 35.61], [1.08, 4.91, 35.6], [0.13, 5.68, 34.81], [2.03, 4.15, 34.81], [0.68, 1.96, 34.19], [-1.22, 3.49, 34.19], [-0.27, 7.1, 33.39], [-0.27, 2.73, 33.4], [0.66, 3.53, 32.6], [-1.19, 1.93, 32.6], [-2.54, 4.11, 31.95], [-0.69, 5.71, 31.95], [1.08, 4.91, 31.17], [-1.61, 4.91, 31.16], [0.13, 1.31, 30.36], [-0.66, 4.15, 30.36], [0.68, 6.33, 29.75], [1.47, 3.49, 29.75], [-0.27, 2.73, 28.94], [-0.27, 7.1, 28.95], [-2.02, 3.52, 28.17], [-1.2, 6.32, 28.14], [0.14, 4.15, 27.55], [-0.68, 1.35, 27.5], [-1.61, 4.91, 26.72], [1.07, 4.91, 26.75], [0.14, 5.68, 25.92], [2.0, 4.07, 26.0], [0.61, 1.78, 25.18], [-1.15, 3.54, 25.31], [-0.29, 7.1, 24.59], [-0.28, 2.76, 24.36], [0.86, 3.38, 23.7], [-1.4, 2.29, 23.52]], "largest_force_eV_per_A": 0.059}, "run_times": ["structure search with the learned potential PET-MAD and D3 (104 atoms): 251 s on 16 vCPUs (AMD EPYC).", "r²SCAN+rVV10 potentials and edges of a bulk crystal in our DFT code, 2 runs (4 to 12 atoms): 3 to 7 s each on 16 vCPUs (AMD EPYC).", "HSE06 band edges of a bulk crystal in our DFT code, 2 runs (4 to 12 atoms): 4 to 8 s each on 16 vCPUs (AMD EPYC).", "r²SCAN+rVV10 relaxation of a slab in our DFT code, 3 runs (48 to 104 atoms): 53 to 337 s each on 16 vCPUs (AMD EPYC).", "r²SCAN+rVV10 single point of a slab in our DFT code, 3 runs (48 to 104 atoms): 21 to 180 s each on 16 vCPUs (AMD EPYC, Intel Xeon)."]}